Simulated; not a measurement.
{"series": "Core-level shifts of S in zinc-blende GaP", "what_changes": "its site, its partner and the charge", "about": "These values are gathered from the members' own records, and the series may have further members that aren't given here. A pair of members is compared in the methods that have both. The methods disagree on it if two put it in opposite orders, each by more than any stated margin, and it's otherwise too close to tell if one is within that margin. Signs are counted likewise. A percentage is null where the mean size is within the margin. Agreement between methods doesn't show that they're right.", "quantities": [{"quantity": "its S 2p shift, against the line of S_P(+1) in the same crystal, in eV", "methods_and_checks": ["Each is a ΔSCF shift in VASP, with a whole core hole, on r²SCAN's structure in a cell of 216 sites, and is positive for a higher binding energy. A small v is a vacancy. This method missed its lab check: r²SCAN's shifts of hosts' atoms were a mean 56% off those measured for the same bonds at surfaces, at interfaces and in films, mostly too large at charged defects and too small at neutral ones, and its shifts of guests were 89% off. That of Si–H in silicon had the wrong sign, and no metal's line was checked. In our tests on a few gas molecules, the frozen core of this PAW file for S made S 2p shifts about 6% larger than all-electron ΔSCF's in PySCF. With one k-point, atoms that should be alike beside a deep defect in silicon can differ in their places and shifts, and the most shifted of them is the one given. This host has shown the same error."], "members": [{"member": "Cd_Ga–S_P(0)", "note": "The S has 3 Ga at 2.39 Å and 1 Cd at 2.61 Å.", "r²SCAN": -0.54, "HSE06": -0.55, "PBEsol": -0.51}, {"member": "Mg_Ga–S_P(0)", "note": "The S has 3 Ga at 2.41 Å and 1 Mg at 2.47 Å.", "r²SCAN": -0.46, "HSE06": -0.48, "PBEsol": -0.45}, {"member": "N_P–S_P(+1)", "note": "The S has 4 Ga at 2.43 to 2.52 Å.", "r²SCAN": -0.09, "HSE06": -0.09, "PBEsol": -0.08}, {"member": "S_P–H_i(0)", "note": "The S has 3 Ga at 2.37 Å.", "r²SCAN": -0.79, "HSE06": -0.8, "PBEsol": -0.75}, {"member": "S_P–Zn_Ga(0)", "note": "The S has 3 Ga at 2.40 to 2.41 Å and 1 Zn at 2.49 Å.", "r²SCAN": -0.49, "HSE06": -0.51, "PBEsol": -0.46}, {"member": "S_P–v_Ga(-2)", "note": "The S has 3 Ga at 2.35 Å.", "r²SCAN": -1.44, "HSE06": -1.47, "PBEsol": -1.36}], "agreement": {"margin": 0.1, "all methods": {"on_each_member's_sign": {"agree": 5, "disagree": 0, "too_close_to_tell": 1}, "on_each_pair's_order": {"agree": 12, "disagree": 0, "too_close_to_tell": 3}}, "HSE06 against r²SCAN": {"on_each_member's_sign": {"agree": 5, "disagree": 0, "too_close_to_tell": 1}, "on_each_pair's_order": {"agree": 12, "disagree": 0, "too_close_to_tell": 3}, "mean_difference": -0.015, "mean_absolute_difference_as_percent_of_the_mean_size": 2.4, "mean_absolute_difference_in_changes_between_members_as_percent_of_their_mean_size": 2.4}, "PBEsol against r²SCAN": {"on_each_member's_sign": {"agree": 5, "disagree": 0, "too_close_to_tell": 1}, "on_each_pair's_order": {"agree": 12, "disagree": 0, "too_close_to_tell": 3}, "mean_difference": 0.0333, "mean_absolute_difference_as_percent_of_the_mean_size": 5.2, "mean_absolute_difference_in_changes_between_members_as_percent_of_their_mean_size": 5.6}}}]}